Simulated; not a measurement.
{"formula": "RaSrHfSnO6", "space_group": "F-43m", "property": "band gap", "method": {"name": "HSE06, without phonons or spin–orbit coupling, but for the values that name the coupling", "program": "dft", "known_error": "In our tests on crystals other than halides to which it gave 4 to 6 eV, HSE06 missed 14 measured band gaps by 0.4 eV on average, nearly always too narrow, and 28 edges of absorption by as much, either way."}, "notes": ["The change that spin–orbit coupling makes to the gap is from HSE06 made self-consistent with it.", "The remaining notes are on the crystal's structure and ground state.", "Nearly all the compounds of Ra from which the hull is built are copies of like elements' compounds, so a missing competing phase is likelier than usual."], "values": {"band_gap_eV": 5.57, "gap_type": "direct", "valence_top_at": "Γ", "conduction_bottom_at": "Γ", "least_direct_gap_eV": 5.57, "band_gap_with_spin_orbit_eV": 5.57, "least_direct_gap_with_spin_orbit_eV": 5.57}, "structure": {"cell": {"a": 8.29}, "sites": [["Ra", "4a", 0, 0, 0], ["Sr", "4b", 0.5, 0.5, 0.5], ["Hf", "4c", 0.25, 0.25, 0.25], ["Sn", "4d", 0.75, 0.75, 0.75], ["O", "24g", 0.5006, 0.25, 0.25]], "relaxed_in": "r²SCAN", "starting_structure": "a guess, made by putting other elements into another crystal's structure, with its cell estimated from like compounds, by learned potentials and a fit to DFT's volumes"}, "ground_state": {"method": "r²SCAN", "program": "dft", "energy_above_hull_meV_per_atom": 26, "band_gap_eV": 4.64, "band_gap_with_spin_orbit_eV": 4.64, "magnetic_order": "none"}, "run_times": {"this_property": ["HSE06 single point, 2 runs (10 atoms): 9 s (3×3×3 k-mesh) and 19 s (4×4×4 k-mesh) on 16 vCPUs (Intel Xeon).", "HSE06+SOC single point (10 atoms, 3×3×3 k-mesh): 79 s on 16 vCPUs (Intel Xeon).", "Together these used 29 vCPU-minutes."]}}